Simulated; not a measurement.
{"material": "I4₁/a SrMoO₄(101) on P2₁/m HfS₃(001)", "family": "junctions of semiconductors and insulators", "design": {"substrate": "HfS3", "film": "SrMoO4", "fit": 1}, "method": "One abrupt interface between two stoichiometric slabs in vacuum, at 0 K, with the film strained to the substrate. Indices are on the axes of each space group's standard setting. Each crystal was relaxed beforehand in r²SCAN+rVV10 in VASP. The learned potential PET-MAD ranked its faces and endings, and with D3 chose the arrangement, and but for magnetic metals and some other magnets set the film's thinning and inner displacements and each slab's far face, which DFT holds as they are. r²SCAN+rVV10 in our DFT code (PAW, 480 eV, dipole correction) relaxed up to 6 Å on each side of the interface, and the same atoms of each slab alone, for up to three pairs of endings. The values are those of the pair with the highest work of separation less the cost of its two cuts, which is the potential's less what the bare slabs gain in DFT. Band edges are those of the unstrained bulk crystals in HSE06, plus any spin–orbit shift from r²SCAN in VASP, lined up by the atoms' potentials in each slab's middle, and followed to the interface along any field there.", "check_against_measurements": {"summary": "The valence offsets were compared with published measurements on 103 pairs, whatever face was measured, and the conduction offsets on 40, many of them derived from measured gaps. They were 0.91 and 0.93 eV off (root mean square). Half of the valence offsets were within 0.38 eV, but 19 missed by over 1 eV, and the worst by 3.9 eV. Sorted afterwards, those with a face that is said to be made neutral by a partly filled plane, or with a warning of a field, did no better than predicting no change, and those with a gap of over 6 eV were about 1.2 eV off. The work and the dipole are unchecked. About a fifth of the library was added after this comparison: most of its magnets, ordered alloys and semimetals, every crystal of over 24 atoms, and those with Pr, Nd or a noble gas.", "properties": {"valence offset": {"bar": "missed, with a mean error in a change of 0.92 eV, against a bar of 0.35 and 1.76 for predicting no change", "least_change_taken_as_resolved": "0.95 eV"}, "conduction offset": {"bar": "missed, with a mean error in a change of 0.70 eV, against a bar of 0.35 and 1.42 for predicting no change", "least_change_taken_as_resolved": "0.95 eV"}}}, "known_limit": "Our DFT code often warns that a k-mesh, which is shifted off Γ, lacks the crystal's symmetry. For 107 bulk crystals with that warning, the HSE06 gaps were within 0.1 eV of VASP's. Its effect on the slabs is untested.", "warnings": ["Nothing tests how far the two crystals would react in time, or whether this interface could be grown. Other faces, endings or oxygen contents can give very different values."], "substrate": {"formula": "HfS3", "space_group": "P2_1/m", "lattice_lengths_A": [5.096, 3.591, 8.996], "face": "(001)", "cells_in_the_ending": 1, "outer_planes_before_relaxing": "S₂, Hf at 1.6 Å, S at 2.5 Å", "on_the_relaxed_bare_face": "each element's outermost atom lies at a depth of 0.0 Å for S and 1.6 Å for Hf", "hse06_gap_eV": 1.94, "r2scan_rvv10_gap_without_spin_orbit_coupling_eV": 1.41, "spin_orbit_coupling_included": true, "bare_ionisation_energy_eV": 6.54, "bare_electron_affinity_eV": 4.6}, "film": {"formula": "SrMoO4", "space_group": "I4_1/a", "lattice_lengths_A": [5.392, 5.392, 11.893], "face": "(101)", "cells_in_the_ending": 1, "outer_planes_before_relaxing": "SrO, O at 0.5 Å, O at 0.9 Å, MoO at 1.4 Å", "on_the_relaxed_bare_face": "each element's outermost atom lies at a depth of 0.0 Å for O, 0.3 Å for Sr and 1.1 Å for Mo", "note": "The lattice lengths are the unstrained crystal's, and the bare levels the strained film's.", "hse06_gap_eV": 5.18, "r2scan_rvv10_gap_without_spin_orbit_coupling_eV": 4.1, "spin_orbit_coupling_included": true, "bare_ionisation_energy_eV": 6.79, "bare_electron_affinity_eV": 1.6}, "fit": "2 cells of SrMoO₄(101) on 4 of HfS₃(001), with [11-1] along [010], in 73.2 Å² and 192 atoms; the film is strained by +5.0% and −1.0% in the plane and −1.2% along its normal", "values": {"valence_offset_eV": -0.35, "conduction_offset_eV": 2.89, "work_of_separation_J_per_m2": 0.31, "shortest_distance_across_A": 3.01, "interface_dipole_eV": -0.11, "alignment": "straddling (type I), with the lower conduction edge in HfS₃ and the higher valence edge in HfS₃"}, "standard_errors": {}, "definitions": {"valence_offset_eV": "The film's valence edge less the substrate's.", "conduction_offset_eV": "The film's conduction edge less the substrate's.", "work_of_separation_J_per_m2": "The energy to part the interface into two relaxed slabs, with the film still strained.", "shortest_distance_across_A": "The shortest distance between an atom of the substrate and one of the film.", "interface_dipole_eV": "How far joining raises the film's levels against the substrate's, from where a common vacuum level puts them."}, "search": ["the learned potential PET-MAD, with D3's dispersion, relaxed 32 placings, and has a work of separation of 0.39 J/m² for this one", "HfS₃ ends, before relaxing and in one cell of its face, in S₂, Hf at 1.6 Å, S at 2.5 Å", "SrMoO₄ ends, before relaxing and in one cell of its face, in SrO, O at 0.5 Å, O at 0.9 Å, MoO at 1.4 Å"], "other_endings": [], "bonding": "shortest distance across 3.01 Å (O–S, the film's atom first); contacts within 1.17 times their covalent radii and 0.7 Å of both atoms' shortest: Sr–S 4.1 per nm² at 3.20–3.50 Å", "structure": {"cell_A": [[-7.182, 0.0, 0.0], [-3.591, -10.191, 0.0], [0.0, 0.0, 57.6]], "symbols": "S S Hf S S Hf S S S S Hf S S Hf S S S S Hf S S Hf S S S S Hf S S Hf S S S S Hf S S Hf S S S S Hf S S Hf S S S S Hf S S Hf S S S S Hf S S Hf S S S S Hf S S Hf S S S S Hf S S Hf S S S S Hf S S Hf S S S S Hf S S Hf S S Sr O O O Mo O O Mo O O O Sr Sr O O O Mo O O Mo O O O Sr Sr O O O Mo O O Mo O O O Sr Sr O O O Mo O O Mo O O O Sr Sr O O O Mo O O Mo O O O Sr Sr O O O Mo O O Mo O O O Sr Sr O O O Mo O O Mo O O O Sr Sr O O O Mo O O Mo O O O Sr", "substrate_atoms": 96, "positions_from_the_learned_potential_A": [[-6.28, -0.16, 6.54], [-6.29, -3.18, 6.54], [-4.49, -4.22, 8.09], [-4.49, -1.67, 8.99], [-6.29, -4.22, 9.94], [-6.28, -1.67, 10.84], [-4.49, -2.72, 12.38], [-4.49, -0.64, 12.4], [-6.28, -4.07, 15.44], [-6.28, -2.0, 15.46], [-4.49, -3.04, 17.0], [-4.49, -0.49, 17.9], [-6.28, -3.04, 18.86], [-6.28, -0.49, 19.76], [-4.49, -1.54, 21.3], [-4.49, -4.56, 21.32], [-6.28, -2.89, 24.36], [-6.28, -0.82, 24.38], [-4.49, -1.86, 25.92], [-4.48, -4.41, 26.83], [-6.29, -1.87, 27.77], [-6.28, -4.42, 28.66], [-4.52, -0.37, 30.22], [-4.47, -3.39, 30.22], [-2.69, -0.16, 6.54], [-2.7, -3.18, 6.54], [-8.08, -4.22, 8.09], [-0.9, -1.67, 8.99], [-2.69, -4.22, 9.94], [-2.69, -1.67, 10.84], [-8.08, -2.72, 12.38], [-0.9, -0.64, 12.4], [-2.69, -4.07, 15.44], [-2.69, -2.0, 15.46], [-8.08, -3.04, 17.0], [-0.9, -0.49, 17.9], [-2.69, -3.04, 18.86], [-2.69, -0.49, 19.76], [-0.9, -1.54, 21.3], [-8.08, -4.56, 21.32], [-2.69, -2.89, 24.36], [-2.69, -0.82, 24.38], [-0.9, -1.86, 25.92], [-8.06, -4.41, 26.81], [-2.69, -1.86, 27.77], [-2.65, -4.41, 28.65], [-0.92, -0.37, 30.17], [-8.06, -3.42, 30.27], [-6.28, -5.25, 6.54], [-6.29, -8.27, 6.54], [-4.49, -9.31, 8.09], [-4.49, -6.77, 8.99], [-6.29, -9.32, 9.94], [-6.28, -6.77, 10.84], [-4.49, -7.81, 12.38], [-4.49, -5.74, 12.4], [-6.28, -9.17, 15.44], [-6.28, -7.09, 15.46], [-4.49, -8.14, 17.0], [-4.49, -5.59, 17.9], [-6.28, -8.14, 18.86], [-6.28, -5.59, 19.76], [-4.49, -6.63, 21.3], [-4.49, -9.66, 21.32], [-6.28, -7.99, 24.36], [-6.28, -5.92, 24.38], [-4.49, -6.96, 25.92], [-4.5, -9.5, 26.82], [-6.28, -6.96, 27.77], [-6.3, -9.5, 28.67], [-4.44, -5.45, 30.19], [-4.5, -8.49, 30.24], [-2.69, -5.25, 6.54], [-9.88, -8.27, 6.54], [-8.08, -9.31, 8.09], [-8.08, -6.77, 8.99], [-9.88, -9.32, 9.94], [-2.69, -6.77, 10.84], [-8.08, -7.81, 12.38], [-8.08, -5.74, 12.4], [-9.87, -9.17, 15.44], [-2.69, -7.09, 15.46], [-8.08, -8.14, 17.0], [-8.08, -5.59, 17.9], [-9.87, -8.14, 18.86], [-2.69, -5.59, 19.76], [-8.08, -6.63, 21.3], [-8.08, -9.66, 21.32], [-9.87, -7.99, 24.36], [-2.69, -5.92, 24.38], [-8.08, -6.96, 25.92], [-8.08, -9.51, 26.82], [-2.69, -6.96, 27.77], [-9.89, -9.51, 28.66], [-8.05, -5.48, 30.16], [-8.11, -8.49, 30.27], [-5.69, -5.53, 50.74], [-5.13, -1.23, 51.06], [-7.75, -6.94, 50.69], [-5.78, -9.1, 50.2], [-9.34, -7.02, 49.96], [-9.84, -8.73, 49.69], [-5.11, -6.77, 48.78], [-5.79, -8.41, 48.59], [-3.92, -1.05, 48.41], [-7.4, -8.3, 47.84], [-6.58, -4.39, 47.59], [-9.43, -9.92, 47.42], [-7.76, -6.32, 46.21], [-5.25, -6.82, 46.07], [-9.84, -7.99, 45.75], [-8.0, -10.14, 45.35], [-4.26, -7.83, 44.99], [-6.72, -4.35, 44.72], [-7.28, -7.67, 44.06], [-7.94, -9.29, 43.78], [-4.2, -6.99, 43.43], [-9.54, -9.13, 43.02], [-3.36, -0.1, 42.71], [-6.24, -5.71, 42.57], [-2.72, -7.19, 41.36], [-7.39, -7.69, 41.22], [-6.6, -3.76, 40.9], [-4.75, -5.91, 40.5], [-6.4, -8.7, 40.14], [-3.48, -0.13, 39.87], [-9.42, -8.54, 39.21], [-4.7, -5.07, 38.93], [-6.34, -7.86, 38.58], [-6.3, -4.91, 38.17], [-5.48, -0.97, 37.89], [-8.36, -6.56, 37.68], [-4.86, -8.05, 36.51], [-9.53, -8.52, 36.38], [-6.91, -9.66, 36.06], [-6.81, -6.71, 35.5], [-8.53, -9.55, 35.33], [-3.8, -6.14, 35.07], [-6.3, -4.15, 34.16], [-6.84, -5.85, 33.93], [-8.56, -8.86, 33.73], [-8.47, -5.92, 33.27], [-5.73, -6.62, 32.82], [-5.0, -2.18, 33.08], [-0.31, -0.44, 50.74], [-3.34, -6.33, 51.06], [-2.36, -1.85, 50.69], [-7.58, -4.0, 50.2], [-3.96, -1.93, 49.96], [-4.45, -3.64, 49.69], [-6.91, -1.67, 48.78], [-7.58, -3.31, 48.59], [-9.31, -6.14, 48.41], [-2.01, -3.2, 47.84], [-4.78, -9.48, 47.59], [-4.05, -4.82, 47.42], [-2.37, -1.22, 46.21], [-7.05, -1.73, 46.07], [-4.45, -2.9, 45.75], [-2.61, -5.04, 45.35], [-6.05, -2.74, 44.99], [-4.93, -9.45, 44.72], [-1.89, -2.58, 44.06], [-2.56, -4.2, 43.78], [-6.0, -1.89, 43.43], [-4.16, -4.04, 43.02], [-8.74, -5.2, 42.71], [-0.85, -0.61, 42.57], [-4.51, -2.09, 41.36], [-2.01, -2.6, 41.22], [-4.8, -8.86, 40.9], [-6.55, -0.81, 40.5], [-8.19, -3.6, 40.14], [-8.87, -5.22, 39.87], [-4.03, -3.45, 39.21], [-10.09, -10.16, 38.93], [-8.14, -2.76, 38.58], [-4.5, -10.0, 38.17], [-3.69, -6.06, 37.88], [-2.97, -1.48, 37.65], [-6.67, -2.94, 36.5], [-4.17, -3.47, 36.34], [-8.74, -4.57, 36.08], [-1.42, -1.61, 35.57], [-3.15, -4.49, 35.3], [-5.57, -1.02, 35.15], [-4.45, -9.22, 34.26], [-1.38, -0.74, 34.01], [-3.14, -3.71, 33.73], [-2.95, -0.8, 33.23], [-7.38, -1.47, 32.94], [-3.29, -7.39, 32.99]], "relaxed_positions_A": [[-6.28, -0.16, 6.54], [-6.29, -3.18, 6.54], [-4.49, -4.22, 8.09], [-4.49, -1.67, 8.99], [-6.29, -4.22, 9.94], [-6.28, -1.67, 10.84], [-4.49, -2.72, 12.38], [-4.49, -0.64, 12.4], [-6.28, -4.07, 15.44], [-6.28, -2.0, 15.46], [-4.49, -3.04, 17.0], [-4.49, -0.49, 17.9], [-6.28, -3.04, 18.86], [-6.28, -0.49, 19.76], [-4.49, -1.54, 21.3], [-4.49, -4.56, 21.32], [-6.28, -2.89, 24.36], [-6.28, -0.82, 24.38], [-4.49, -1.86, 25.92], [-4.48, -4.41, 26.83], [-6.29, -1.87, 27.78], [-6.29, -4.42, 28.68], [-4.52, -0.39, 30.22], [-4.47, -3.4, 30.25], [-2.69, -0.16, 6.54], [-2.7, -3.18, 6.54], [-8.08, -4.22, 8.09], [-0.9, -1.67, 8.99], [-2.69, -4.22, 9.94], [-2.69, -1.67, 10.84], [-8.08, -2.72, 12.38], [-0.9, -0.64, 12.4], [-2.69, -4.07, 15.44], [-2.69, -2.0, 15.46], [-8.08, -3.04, 17.0], [-0.9, -0.49, 17.9], [-2.69, -3.04, 18.86], [-2.69, -0.49, 19.76], [-0.9, -1.54, 21.3], [-8.08, -4.56, 21.32], [-2.69, -2.89, 24.36], [-2.69, -0.82, 24.38], [-0.9, -1.86, 25.92], [-8.07, -4.41, 26.82], [-2.69, -1.87, 27.78], [-2.66, -4.41, 28.68], [-0.93, -0.4, 30.17], [-8.07, -3.43, 30.31], [-6.28, -5.25, 6.54], [-6.29, -8.27, 6.54], [-4.49, -9.31, 8.09], [-4.49, -6.77, 8.99], [-6.29, -9.32, 9.94], [-6.28, -6.77, 10.84], [-4.49, -7.81, 12.38], [-4.49, -5.74, 12.4], [-6.28, -9.17, 15.44], [-6.28, -7.09, 15.46], [-4.49, -8.14, 17.0], [-4.49, -5.59, 17.9], [-6.28, -8.14, 18.86], [-6.28, -5.59, 19.76], [-4.49, -6.63, 21.3], [-4.49, -9.66, 21.32], [-6.28, -7.99, 24.36], [-6.28, -5.92, 24.38], [-4.49, -6.96, 25.92], [-4.5, -9.5, 26.83], [-6.28, -6.97, 27.78], [-6.3, -9.51, 28.69], [-4.45, -5.48, 30.21], [-4.5, -8.51, 30.28], [-2.69, -5.25, 6.54], [-9.88, -8.27, 6.54], [-8.08, -9.31, 8.09], [-8.08, -6.77, 8.99], [-9.88, -9.32, 9.94], [-2.69, -6.77, 10.84], [-8.08, -7.81, 12.38], [-8.08, -5.74, 12.4], [-9.87, -9.17, 15.44], [-2.69, -7.09, 15.46], [-8.08, -8.14, 17.0], [-8.08, -5.59, 17.9], [-9.87, -8.14, 18.86], [-2.69, -5.59, 19.76], [-8.08, -6.63, 21.3], [-8.08, -9.66, 21.32], [-9.87, -7.99, 24.36], [-2.69, -5.92, 24.38], [-8.08, -6.96, 25.92], [-8.09, -9.51, 26.83], [-2.69, -6.96, 27.78], [-9.89, -9.51, 28.68], [-8.06, -5.51, 30.18], [-8.09, -8.5, 30.3], [-5.69, -5.49, 50.71], [-5.13, -1.19, 51.03], [-7.74, -6.9, 50.66], [-5.78, -9.06, 50.17], [-9.34, -6.99, 49.93], [-9.83, -8.69, 49.66], [-5.11, -6.73, 48.75], [-5.78, -8.37, 48.56], [-3.92, -1.01, 48.38], [-7.39, -8.26, 47.81], [-6.57, -4.35, 47.56], [-9.43, -9.88, 47.39], [-7.75, -6.28, 46.18], [-5.25, -6.78, 46.04], [-9.84, -7.95, 45.72], [-7.99, -10.1, 45.32], [-4.25, -7.79, 44.96], [-6.72, -4.32, 44.69], [-7.27, -7.63, 44.03], [-7.94, -9.25, 43.75], [-4.2, -6.95, 43.4], [-9.54, -9.09, 42.99], [-3.35, -0.06, 42.68], [-6.23, -5.67, 42.54], [-2.72, -7.15, 41.33], [-7.39, -7.65, 41.19], [-6.59, -3.73, 40.87], [-4.75, -5.87, 40.47], [-6.39, -8.66, 40.11], [-3.47, -0.09, 39.84], [-9.41, -8.5, 39.18], [-4.7, -5.03, 38.9], [-6.34, -7.82, 38.55], [-6.29, -4.87, 38.14], [-5.48, -0.92, 37.85], [-8.35, -6.52, 37.67], [-4.88, -8.02, 36.5], [-9.53, -8.45, 36.31], [-6.92, -9.65, 36.01], [-6.82, -6.71, 35.54], [-8.54, -9.52, 35.3], [-3.84, -6.08, 35.09], [-6.28, -4.13, 34.21], [-6.82, -5.83, 33.99], [-8.55, -8.84, 33.68], [-8.43, -5.9, 33.28], [-5.7, -6.58, 32.86], [-5.01, -2.21, 33.17], [-0.3, -0.4, 50.71], [-3.33, -6.29, 51.03], [-2.36, -1.81, 50.66], [-7.58, -3.96, 50.17], [-3.95, -1.89, 49.93], [-4.45, -3.6, 49.66], [-6.9, -1.63, 48.75], [-7.58, -3.27, 48.56], [-9.3, -6.11, 48.38], [-2.0, -3.16, 47.81], [-4.78, -9.44, 47.56], [-4.04, -4.78, 47.39], [-2.37, -1.18, 46.18], [-7.04, -1.69, 46.04], [-4.45, -2.86, 45.72], [-2.61, -5.0, 45.32], [-6.05, -2.7, 44.96], [-4.92, -9.41, 44.69], [-1.89, -2.54, 44.03], [-2.55, -4.16, 43.75], [-5.99, -1.85, 43.4], [-4.15, -4.0, 42.99], [-8.74, -5.16, 42.68], [-0.85, -0.57, 42.54], [-4.51, -2.05, 41.33], [-2.0, -2.56, 41.19], [-4.8, -8.82, 40.87], [-6.54, -0.77, 40.47], [-8.19, -3.56, 40.11], [-8.86, -5.18, 39.84], [-4.03, -3.41, 39.18], [-10.08, -10.12, 38.9], [-8.14, -2.72, 38.55], [-4.5, -9.96, 38.14], [-3.68, -6.01, 37.84], [-2.96, -1.43, 37.65], [-6.68, -2.93, 36.49], [-4.14, -3.37, 36.26], [-8.71, -4.56, 36.02], [-1.43, -1.62, 35.52], [-3.14, -4.45, 35.27], [-5.63, -0.97, 35.14], [-4.46, -9.21, 34.23], [-1.37, -0.73, 33.97], [-3.13, -3.75, 33.66], [-2.94, -0.8, 33.19], [-7.37, -1.44, 32.89], [-3.28, -7.32, 33.11]], "largest_force_eV_per_A": 0.046}, "notes_on_the_results": {"warnings": ["In the slab of SrMoO₄, the elements' potentials have shifted from the bulk's by amounts that differ by 0.26 eV, and their mean places its edges."]}, "run_times": ["structure search with the learned potential PET-MAD and D3 (192 atoms): 318 s on 16 vCPUs (AMD EPYC).", "r²SCAN+rVV10 potentials and edges of a bulk crystal in our DFT code, 2 runs (8 to 12 atoms): 7 to 10 s each on 16 vCPUs (Intel Xeon).", "HSE06 band edges of a bulk crystal in our DFT code, 2 runs (8 to 12 atoms): 11 to 13 s each on 16 vCPUs (AMD EPYC, Intel Xeon).", "r²SCAN+rVV10 relaxation of a slab in our DFT code, 3 runs (96 to 192 atoms): 91 to 952 s each on 16 vCPUs (AMD EPYC).", "r²SCAN+rVV10 single point of a slab in our DFT code, 3 runs (96 to 192 atoms): 35 to 314 s each on 16 vCPUs (AMD EPYC)."]}